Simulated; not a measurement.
{"reaction": "Ru(CH2CHCHCH2)(CO)2 + GeH4 → RuH(CH2CHCHCH2)(GeH3)(CO)2", "what": "Oxidative addition in the gas: the metal inserts into the Ge–H bond of GeH4.", "abbreviations": {"CH2CHCHCH2": "butadiene"}, "about": "One reaction of two uncharged molecules in the gas. The first is a precursor for atomic layer or chemical vapour deposition, a fragment of one or the product of its earlier exchanges, and the other a co-reactant, etchant, by-product or radical that it may meet. Such reactions run where doses overlap, and are only analogues of those on a surface. The reaction was listed by rule, so the same pair may react faster in another way, and its molecules may never have been made. Each is taken as a monomer, though some, such as BH3 and many of Al's, dimerise. Formulas show which atoms are joined, and no multiple bonds.", "method": {"program": "PySCF 2.15.1, in Gaussian basis sets with density fitting. Elements beyond Kr have scalar-relativistic core potentials, and lighter ones no relativity.", "search": "The learned potential OrbMol-v2 searched each molecule's shapes, conformers and spins. It sought the path from random guesses with the bonds half made, and by drawing the free molecules together, and followed each saddle down on both sides. Isomers of one complex are taken to interconvert freely.", "structures": "The lowest few forms of each molecule and the lowest path's saddles were relaxed in ωB97X-D3(BJ), in def2-TZVP with def2-SVP on C and H. So were that path's intermediates, and the reactants' complex and the deepest one where the potential binds them by over 34 kJ/mol, in one whole spin. That functional also gave the harmonic vibrations (by finite differences), the dipoles, the Mayer bond orders and the Hirshfeld charges, whose free atoms are spherical, spin-restricted Hartree–Fock ones.", "energies": "Single points on those structures in def2-TZVPD, with no counterpoise correction. ωB97M-V is the main method, and each molecule has the spin that is lowest in it. Open shells are unrestricted, and so is a singlet saddle, pair's complex or molecule with a partly filled d shell, where ωB97X-D3(BJ) finds that lower. Those states were tested for stability only in that functional, from which the others start. The d⁰ molecules of Cr, Ru and Os were tested too, unless a doubt says otherwise, but are taken as open shells only where all four functionals prefer that by 8 kJ/mol or more, since exact exchange favours it. Other singlet molecules are restricted and untested. r²SCAN has no exact exchange, and usually puts barriers too low. Spin–orbit coupling is left out, but for the levels of free O, OH and halogen atoms, which are from separate first-order PBE0 runs in our DFT code.", "thermal_terms": "Ideal gases at 1 bar, of rigid rotors with unscaled harmonic vibrations, each in one conformer. The entropy of modes under about 100 cm⁻¹ is damped by Grimme's formula. All the methods share these terms."}, "known_errors": ["Against measurements on small molecules, ωB97M-V missed three of our five marks. Its reaction enthalpies are off by 7 kJ/mol on average (8%) in 27 cases with no transition metal, which passed, and by 20 (24%) in 14 with one, which missed. Its 16 rates of abstraction are off threefold on average, which passed. Its 12 other rates are off twentyfold, and their changes between like cases by 106%, which missed. The worst are its only two of transition metals: Ti(NMe2)4 with NH3 is ten million times too slow, for no known reason, and Fe(CO)4 with H2, which changes spin, 20,000 times too fast. Its 20 activation energies are off by 7 kJ/mol (42%), which missed. In that order CCSD(T), which lacks that Ti case, is off by 6%, 16%, elevenfold, eightfold and 21%. Four more cases have no calculated rate. Nearly all the rates are of silanes and germanes, and none is of Mo, W, Ru, Rh or Ir, nor of an exchange between centres, a silylation, an addition to an oxo or a transfer of O.", "In 47 random cases with a rate, most of them small, a separate search from other random starts gave one over ten times higher in 1 (2%), by 300,000 times, and over ten times lower in 2.", "DFT refines only the potential's lowest saddle for a stage, unless that fails. "], "molecules": {"Ru(CH2CHCHCH2)(CO)2": {"spin": "singlet", "charges_e": ["Ru +0.31"], "dipole_D": 2.43, "symmetry_number": 1}, "GeH4": {"spin": "singlet", "reacting_bonds": ["Ge–H 1.53 Å, order 0.96"], "charges_e": ["Ge +0.24"], "dipole_D": 0.0, "symmetry_number": 12}, "RuH(CH2CHCHCH2)(GeH3)(CO)2": {"spin": "singlet", "reacting_bonds": ["Ru–Ge 2.50 Å, order 0.74", "Ru–H 1.62 Å, order 0.75"], "charges_e": ["Ru +0.26"], "dipole_D": 3.07, "symmetry_number": 1}}, "the_parted_bond_in_the_product": "Ge–H 4.04 Å, order 0.00", "reaction_enthalpy_at_298_K_kJ_mol": {"ωB97M-V": -111.7, "PW6B95-D3(BJ)": -98.4, "PBE0-D3(BJ)": -109.3, "r²SCAN-D4": -103.6, "range": "13.3 kJ/mol, 13% of their mean size", "signs": "agree"}, "of_which_zero_point_kJ_mol": 9.1, "reaction_entropy_at_298_K_J_mol_K": -155.2, "ωB97M-V_reaction_free_energy_at_1_bar_kJ_mol": {"100 °C": -53.4, "200 °C": -37.6, "300 °C": -21.9, "400 °C": -6.4}, "paths": [{"whole_spin": "singlet", "tries": 312, "path": "The lowest found, which DFT didn't confirm whole, so it has no rate. A lower one may exist.", "stages": [{"no_saddle_in_DFT": "The potential has one between the reactants' complex and the product. DFT converged one from it, but its descents didn't reach those minima.", "electronic_energy_of_the_potentials_saddle_over_the_free_reactants_kJ_mol": {"ωB97M-V": 44.9, "PW6B95-D3(BJ)": 39.5, "PBE0-D3(BJ)": 41.4, "r²SCAN-D4": 40.5, "range": "5.4 kJ/mol, 13% of their mean size", "signs": "agree"}}]}], "doubts": ["Some of these results are doubtful; see the notes after them."], "notes_on_the_results": {"doubts": ["In ωB97X-D3(BJ) RuH(CH2CHCHCH2)(GeH3)(CO)2 has a singlet form at least 51 kJ/mol lower, in which a new C–H bond has formed, so it may not last.", "On the potential the singlet saddle's descent towards the reactants stops in a strained form, about 29 kJ/mol over them. The way between the two wasn't sought, so the barrier may be higher."]}, "run_times": ["search over shapes, conformers and spins, with the learned potential OrbMol-v2, 3 runs (5 to 20 atoms): 10 to 179 s each on 4 vCPUs (AMD EPYC, Intel Xeon).", "ωB97X-D3(BJ) relaxations and vibrations, and single points in four functionals, in PySCF, 2 runs (15 to 20 atoms): 1,144 to 4,689 s each on 8 vCPUs (AMD EPYC).", "ωB97X-D3(BJ) relaxations and vibrations, and single points in four functionals, in PySCF (5 atoms): 24 s on 4 vCPUs (AMD EPYC).", "search for a reaction's path, with the learned potential OrbMol-v2, 2 runs (20 atoms): 1,075 to 1,906 s each on 16 vCPUs (AMD EPYC).", "ωB97X-D3(BJ) saddle search and vibrations, and single points in four functionals, in PySCF (20 atoms): 9,955 s on 8 vCPUs (Intel Xeon)."]}